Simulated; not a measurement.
{"formula": "Li8GdO6", "space_group": "R-3", "property": "Bader charges", "method": {"name": "r²SCAN, with Bader's analysis of the density", "program": "our DFT code", "known_error": "In our tests on over 100 crystals, our DFT code's and VASP's mean charges of an element differed by 0.01 e in the median, and by about 0.3 e at most, in perchlorates, where our DFT code's match a calculation with all the electrons."}, "notes": ["A Bader charge is not an oxidation state: in a salt it's usually smaller, and in an alloy it also counts how the atoms share the space.", "Our own script averages the atoms' charges, and gives any maximum of the density on a bond between two like atoms of a non-metal or metalloid to those atoms.", "Electrons between the atoms, as in an electride, count as an atom's unless the density has a maximum there.", "The remaining notes are on the crystal's structure and ground state.", "Without a U, r²SCAN can turn an insulating oxide or halide with moments into a metal.", "r²SCAN can choose the wrong magnetic order in a metal."], "structure": {"cell": {"a": 5.567, "c": 16.035}, "sites": [["Li", "6c", 0, 0, 0.3566], ["Li", "18f", 0.0163, 0.3112, 0.2101], ["Gd", "3a", 0, 0, 0], ["O", "18f", 0.0041, 0.3553, 0.753]], "relaxed_in": "r²SCAN", "starting_structure": "a guess, made by putting other elements into another crystal's structure, and relaxing or resizing it with learned potentials"}, "values": {"mean_charges_e": {"Li": 0.88, "Gd": 2.08, "O": -1.52}, "mean_basin_volumes_Å3": {"Li": 3.0, "Gd": 13.8, "O": 17.6}}, "ground_state": {"method": "r²SCAN", "program": "our DFT code", "energy_above_hull_meV_per_atom": 72, "magnetic_order": "ferromagnetic"}, "notes_on_the_results": {"notes": ["The remaining notes are on the crystal's structure and ground state.", "The ground state's Fermi level lies about 0.2 eV below a gap of about 4.5 eV, with 1 hole between them for every 15 atoms."]}, "run_times": {"this_property": ["Our DFT code, r²SCAN single point with Bader charges (15 atoms, 1,024 k-points, spin-polarised): 55 s on 16 vCPUs (Intel Xeon)."]}}